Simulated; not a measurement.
{"formula": "KSrF3", "space_group": "Pnma", "property": "effective masses", "method": {"name": "r²SCAN without spin–orbit coupling or phonons, as the bare bands' conductivity masses, averaged over each edge's carriers at 300 K", "program": "The DFT code and BoltzTraP2 26.3.1", "known_error": "We have no test on bands as narrow as its holes', whose masses depend strongly on the functional, and whose real carriers often hop as small polarons, while in our tests the electrons' masses of 12 semiconductors were 8% off HSE06's."}, "notes": ["A carrier's mass is the harmonic mean over directions.", "The distance to the next band is the least at one k-point, among the states within 0.1 eV of the edge.", "The remaining notes are on the crystal's structure and ground state.", "The gap of a halide in r²SCAN is typically 25 to 35% too narrow, by our tests."], "caution": "Some of these results are doubtful; see the notes after them.", "values": {"electron_mass_mₑ": 0.57, "electron_masses_by_direction_mₑ": {"along b": 0.55, "along c": 0.57, "along a": 0.57}, "electron_density_of_states_mass_mₑ": 0.56, "effective_density_of_conduction_states_at_300_K_per_cm3": 1.1e+19, "conduction_bottom_at": "Γ", "distance_to_the_next_conduction_band_eV": 1.69, "hole_mass_mₑ": 21, "hole_masses_by_direction_mₑ": {"along b": 12, "along a": 29, "along c": 37}, "hole_density_of_states_mass_mₑ": 38, "effective_density_of_valence_states_at_300_K_per_cm3": 5.8e+21, "valence_top_at": "Γ", "distance_to_the_next_valence_band_eV": 0.0}, "structure": {"cell": {"a": 6.573, "b": 9.043, "c": 6.351}, "sites": [["K", "4c", 0.0546, 0.25, 0.4804], ["Sr", "4a", 0, 0, 0], ["F", "4c", 0.443, 0.25, 0.6203], ["F", "8d", 0.2041, 0.5655, 0.701]], "relaxed_in": "r²SCAN", "starting_structure": "a guess, made by putting other elements into another crystal's structure, and relaxing or resizing it with learned potentials"}, "ground_state": {"method": "r²SCAN", "program": "dft", "energy_above_hull_meV_per_atom": 63, "magnetic_order": "none"}, "notes_on_the_results": {"notes": ["A check of the slopes at some points suggests that the interpolation makes the holes about 9% too heavy."]}, "run_times": {"this_property": ["r²SCAN single point with band energies, 5 runs (20 atoms, 24 k-points): from 8 s (bands at 36 k-points) to 27 s (bands at 320 k-points) on 16 vCPUs, summing to 75 s.", "BoltzTraP2, band interpolation and Boltzmann transport (20 atoms, 27 bands, 475 irreducible k-points): 10 s on 4 vCPUs (Intel Xeon).", "Together these used 21 vCPU-minutes."]}}